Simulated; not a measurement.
{"formula": "La6O5N", "space_group": "C2/m", "property": "orbital make-up of the electronic states", "method": {"name": "r²SCAN, with Löwdin's projections of the states", "program": "our DFT code", "known_error": "In our tests on 61 crystals, our DFT code and VASP agreed within 0.05 eV on a centre and 1 point on a share nine times in ten, but another choice of orbitals often changes a share by 10 to 60% of itself, and typically moves a centre by 0.1 eV, or by 0.3 for an early metal's d and 0.7 for a metal's p."}, "notes": ["Our DFT code projects the states on free atoms' orbitals, made orthogonal by Löwdin's method, and our own script averages over energy, so counts and shares are approximate.", "A shell's centre is the mean energy of the middle 80% of its filled states, over all its element's atoms, and its marks are the means around their 10% and 90% points. Its count includes its share of the bonds, so a formally empty shell has one too.", "What a shell has below the lowest energy that is counted, as in the 2s bands of N, O and F, is left out, so its count can be short.", "Energies are from the Fermi level, and states are counted down to −12 eV. A shell may have gaps between its marks, so its centre is a mean and needn't be a level. Weight in a distant band can pull a mark far out, and the centre too.", "Densities of states are of both spins, and are converged to about 5%, except beside narrow peaks and in dips. Those at the Fermi level are averaged over about 0.1 eV, so beside a steep edge they take in its tail.", "The rest of the states lies in shells that aren't named, such as most elements' outer s, or in no orbital, as between the atoms. Most metals' empty p shells aren't projected on, so their neighbours' counts and shares take in part of that weight.", "The d shell of La is wide enough to take in part of the neighbours' states, so its weight in the filled states and at the Fermi level can be too high.", "The f shell of La is empty in the free atom, so its count is mixed in from other states, and its weight in the filled states and at the Fermi level depends much on the projection."], "values": {"filled_shells": {"La 5d": {"electrons_per_atom": 1.6, "centre_eV": -3.19, "lower_mark_eV": -5.9, "upper_mark_eV": -0.3}, "La 4f": {"electrons_per_atom": 0.2, "centre_eV": -2.95, "lower_mark_eV": -5.6, "upper_mark_eV": -0.2}, "O 2p": {"electrons_per_atom": 4.7, "centre_eV": -5.25, "lower_mark_eV": -5.9, "upper_mark_eV": -4.5}, "N 2p": {"electrons_per_atom": 3.9, "centre_eV": -3.18, "lower_mark_eV": -4.0, "upper_mark_eV": -3.0}}, "states_at_the_fermi_level_per_eV_per_atom": 0.42, "mean_states_per_eV_per_atom_in_ranges_from_the_fermi_level": {"−1.5 to 0 eV": 0.25, "−0.3 to 0 eV": 0.35, "0 to 0.3 eV": 0.5, "0 to 1.5 eV": 0.5}, "shares_at_the_fermi_level_percent": {"La 5d": 72, "La 4f": 20, "O 2p": 5, "N 2p": 1, "the rest": 2}, "states_at_the_fermi_level_per_eV_per_atom_of_its_element": {"La 5d": 0.6, "La 4f": 0.16, "O 2p": 0.046, "N 2p": 0.067}}, "structure": {"cell": {"a": 6.332, "b": 10.962, "c": 6.339, "beta": 109.45}, "sites": [["La", "4i", 0.2515, 0, 0.7467], ["La", "8j", 0.248, 0.3349, 0.7483], ["O", "2a", 0, 0, 0], ["O", "4g", 0, 0.3366, 0], ["O", "4h", 0, 0.1673, 0.5], ["N", "2d", 0, 0.5, 0.5]], "relaxed_in": "r²SCAN", "starting_structure": "a guess, made by putting other elements into another crystal's structure, and relaxing or resizing it with learned potentials"}, "ground_state": {"method": "r²SCAN", "program": "our DFT code", "energy_above_hull_meV_per_atom": 1, "magnetic_order": "none"}, "notes_on_the_results": {"notes": ["Within 1.5 eV of the Fermi level the density of states, per eV and atom and averaged over about 0.1 eV, is highest (0.73) at the upper end of that range. Within 1.5 eV of the Fermi level it is lowest (0.13) at the lower end of that range."]}, "run_times": {"this_property": ["Our DFT code, r²SCAN single point with density of states (12 atoms, 294 k-points, 1,859-point k-mesh for the density of states): 47 s on 16 vCPUs (AMD EPYC)."]}}